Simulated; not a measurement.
{"material": "I4/mcm Mo₅Si₃(110) on Pnma Sn₂S₃(001)", "family": "metals on semiconductors and insulators", "design": {"substrate": "Sn2S3", "film": "Mo5Si3", "fit": 1}, "method": "One abrupt interface between two stoichiometric slabs in vacuum, at 0 K, with the film strained to the substrate. Indices are on the axes of each space group's standard setting. Each crystal was relaxed beforehand in r²SCAN+rVV10 in VASP. The learned potential PET-MAD ranked its faces and endings, and with D3 chose the arrangement, and but for magnetic metals and some other magnets set the film's thinning and inner displacements and each slab's far face, which DFT holds as they are. r²SCAN+rVV10 in our DFT code (PAW, 480 eV, dipole correction) relaxed up to 6 Å on each side of the interface, and the same atoms of each slab alone, for up to three pairs of endings. The values are those of the pair with the highest work of separation less the cost of its two cuts, which is the potential's less what the bare slabs gain in DFT. Band edges are those of the unstrained bulk crystals in HSE06, plus any spin–orbit shift from r²SCAN in VASP, lined up by the atoms' potentials in each slab's middle, and followed to the interface along any field there.", "check_against_measurements": {"summary": "The barriers were compared with published measurements on 249 pairs, whatever face was measured and with a pair's two barriers related by its measured gap, and were 0.45 eV off for electrons and 0.53 for holes (root mean square), with the largest misses on wide gaps. Their differences between two substrates under one metal beat predicting none, though for electrons only narrowly without the gaps of over 5 eV, but those between two metals on one substrate didn't: they were 0.44 eV off against 0.38, though 70% of those measured at 0.2 eV or more had the right sign. The works were compared with those of 62 pairs, mostly from liquid drops on ceramics or glass and then raised by 28% (the median by which the solid metals' calculated surface energies exceed their liquids' measured surface tensions), and were 0.76 J/m² too high on average, most of all on nitrides, SiC and diamond, and their differences were worse than predicting none (1.04 against 0.54 J/m²). The dipole is unchecked. Where two metals' barriers were calculated to differ by 0.65 eV or more, the measured difference was typically a third of that, so a ranking of metals is the calculation's, and may not hold in real contacts. The 25 electron barriers that were calculated at 0.6 eV or less, with 1.5 eV or more for holes, were 0.5 eV too low on average. About a fifth of the library was added after this comparison: most of its magnets, ordered alloys and semimetals, every crystal of over 24 atoms, and those with Pr, Nd or a noble gas. Eleven electron barriers with those metals, seven of them Cr's, were then 0.77 eV off, or 0.43 without Cr on BN, which was 2.2 eV too low. Three more were stopped unfinished.", "properties": {"electron barrier": {"bar": "missed, with an error in a change of substrate of 0.63 eV, against a bar of 0.40 and 1.31 for predicting no change", "least_change_taken_as_resolved": "0.65 eV"}, "hole barrier": {"bar": "missed, with an error in a change of substrate of 0.80 eV, against a bar of 0.40 and 1.71 for predicting no change", "least_change_taken_as_resolved": "0.8 eV"}}, "failed": {"a barrier's change between two metals on one substrate": "an error of 0.44 eV, against a bar of 0.40 and 0.38 for predicting no change", "work of separation": "an error in a change of 1.04 J/m², against a bar of 0.45 and 0.54 for predicting no change"}}, "known_limit": "Against measurements of liquid metals on crystals with a gap, this method's works of separation did worse than predicting no change. They are those of ideal, clean faces, and can be many times the measured ones, above all on diamond, SiC and nitrides.", "warnings": ["Nothing tests how far the two crystals would react in time, or whether this interface could be grown. Other faces, endings or oxygen contents can give very different values."], "caution": "Some of these results are doubtful; see the notes after them.", "substrate": {"formula": "Sn2S3", "space_group": "Pnma", "lattice_lengths_A": [8.954, 3.755, 14.103], "face": "(001)", "cells_in_the_ending": 1, "outer_planes_before_relaxing": "S, Sn at 0.6 Å, S at 1.5 Å, Sn at 2.3 Å", "on_the_relaxed_bare_face": "each element's outermost atom lies at a depth of 0.0 Å for S and 0.7 Å for Sn", "hse06_gap_eV": 1.22, "r2scan_rvv10_gap_without_spin_orbit_coupling_eV": 0.81, "spin_orbit_coupling_included": true, "bare_ionisation_energy_eV": 5.61, "bare_electron_affinity_eV": 4.39}, "film": {"formula": "Mo5Si3", "space_group": "I4/mcm", "lattice_lengths_A": [9.634, 9.634, 4.892], "face": "(110)", "cells_in_the_ending": 1, "outer_planes_before_relaxing": "Mo₂Si, Mo₂ at 1.0 Å, Mo₂Si₂ at 2.4 Å", "on_the_relaxed_bare_face": "each element's outermost atom lies at a depth of 0.0 Å for Si and 0.2 Å for Mo", "note": "The lattice lengths are the unstrained crystal's, and the bare levels the strained film's.", "bare_work_function_eV": 4.55}, "fit": "2 cells of Mo₅Si₃(110) on 2 of Sn₂S₃(001), with [1-11] along [010], in 67.3 Å² and 144 atoms; the film is strained by +4.2% and −3.2% in the plane and −0.3% along its normal", "values": {"electron_barrier_eV": 0.5, "hole_barrier_eV": 0.72, "work_of_separation_J_per_m2": 1.74, "shortest_distance_across_A": 2.27, "interface_dipole_eV": -0.35}, "standard_errors": {}, "definitions": {"electron_barrier_eV": "The substrate's conduction edge less the Fermi level.", "hole_barrier_eV": "The Fermi level less the substrate's valence edge.", "work_of_separation_J_per_m2": "The energy to part the interface into two relaxed slabs, with the film still strained.", "shortest_distance_across_A": "The shortest distance between an atom of the substrate and one of the film.", "interface_dipole_eV": "How far joining raises the film's levels against the substrate's, from where a common vacuum level puts them."}, "search": ["the learned potential PET-MAD, with D3's dispersion, relaxed 30 placings of 3 pairs of endings, and has a work of separation of 1.83 J/m² for this one", "Sn₂S₃ ends, before relaxing and in one cell of its face, in S, Sn at 0.6 Å, S at 1.5 Å, Sn at 2.3 Å", "Mo₅Si₃ ends, before relaxing and in one cell of its face, in Mo₂Si, Mo₂ at 1.0 Å, Mo₂Si₂ at 2.4 Å"], "other_endings": ["in the same DFT with Mo₅Si₃ ending in Si, Mo₂Si at 1.0 Å, Mo₂ at 2.0 Å (the cut goes through a plane of Si₂, and leaves it partly filled, with Si), which ranks 0.25 J/m² behind: electron barrier 0.66 eV, hole barrier 0.57 eV, dipole −0.15 eV and work of separation 1.55 J/m², with a bare work function of 4.90 eV for Mo₅Si₃ and Si–S nearest across (its joined cell's furthest atom, of S, moved 2.19 Å; less sure, for a rearranged joined cell and the start of a reaction or of mixing)", "in the same DFT with Mo₅Si₃ ending in Si₂, Mo₂Si at 1.0 Å, Mo₂ at 2.0 Å, which ranks 1.15 J/m² behind: electron barrier 0.36 eV, hole barrier 0.86 eV, dipole +0.15 eV and work of separation 0.61 J/m², with a bare work function of 4.90 eV for Mo₅Si₃ and Si–S nearest across (its joined cell's furthest atom, of Sn, moved 0.75 Å)"], "bonding": "shortest distance across 2.27 Å (Si–S, the film's atom first); contacts within 1.17 times their covalent radii and 0.7 Å of both atoms' shortest: Si–S 1.5 per nm² at 2.27 Å, Mo–S 11.9 per nm² at 2.41–2.65 Å, Mo–Sn 4.5 per nm² at 2.78–2.99 Å", "structure": {"cell_A": [[-7.51, 0.0, 0.0], [-3.755, -8.954, 0.0], [0.0, 0.0, 56.0]], "symbols": "S Sn S Sn S S Sn S Sn S S Sn S Sn S S Sn S Sn S S Sn S Sn S S Sn S Sn S S Sn S Sn S S Sn S Sn S S Sn S Sn S S Sn S Sn S S Sn S Sn S S Sn S Sn S S Sn S Sn S S Sn S Sn S S Sn S Sn S S Sn S Sn S Si Si Mo Mo Si Mo Mo Mo Mo Si Si Mo Mo Si Mo Mo Si Si Mo Mo Si Mo Mo Mo Mo Si Si Mo Mo Si Mo Mo Si Si Mo Mo Si Mo Mo Mo Mo Si Si Mo Mo Si Mo Mo Si Si Mo Mo Si Mo Mo Mo Mo Si Si Mo Mo Si Mo Mo", "substrate_atoms": 80, "positions_from_the_learned_potential_A": [[-4.7, -1.91, 7.24], [-6.57, -0.22, 7.96], [-6.58, -4.73, 8.71], [-4.7, -3.11, 9.45], [-4.7, -7.51, 10.23], [-6.57, -1.5, 10.25], [-6.57, -5.93, 10.98], [-4.69, -4.29, 11.74], [-4.69, -8.78, 12.62], [-6.57, -7.04, 13.24], [-6.57, -2.56, 14.31], [-4.69, -4.31, 14.93], [-4.69, -8.78, 15.8], [-6.57, -1.46, 16.57], [-6.57, -5.93, 17.24], [-4.69, -3.02, 17.35], [-4.69, -7.49, 18.03], [-6.57, -0.18, 18.8], [-6.57, -4.65, 19.67], [-4.69, -6.39, 20.29], [-4.69, -1.92, 21.36], [-6.57, -0.17, 21.98], [-6.57, -4.65, 22.85], [-4.69, -3.01, 23.62], [-4.69, -7.5, 24.3], [-6.57, -1.45, 24.41], [-6.57, -5.94, 25.08], [-4.69, -4.3, 25.85], [-4.69, -8.78, 26.72], [-6.57, -7.04, 27.34], [-6.57, -2.56, 28.41], [-4.69, -4.31, 29.03], [-4.67, -8.68, 30.07], [-6.6, -1.41, 30.5], [-6.37, -5.87, 31.42], [-4.77, -2.92, 31.44], [-4.53, -7.44, 32.49], [-6.55, -0.77, 34.52], [-6.67, -4.03, 33.32], [-4.96, -6.2, 35.35], [-0.94, -1.91, 7.24], [-2.82, -0.22, 7.96], [-2.82, -4.73, 8.71], [-8.45, -3.11, 9.45], [-8.45, -7.51, 10.23], [-2.82, -1.5, 10.25], [-2.82, -5.93, 10.98], [-8.45, -4.29, 11.74], [-8.45, -8.78, 12.62], [-10.33, -7.04, 13.24], [-2.82, -2.56, 14.31], [-8.45, -4.31, 14.93], [-8.45, -8.78, 15.8], [-2.82, -1.46, 16.57], [-2.82, -5.93, 17.24], [-8.45, -3.02, 17.35], [-8.45, -7.49, 18.03], [-2.82, -0.18, 18.8], [-2.82, -4.65, 19.67], [-8.45, -6.39, 20.29], [-0.94, -1.92, 21.36], [-2.82, -0.17, 21.98], [-2.82, -4.65, 22.85], [-8.45, -3.01, 23.62], [-8.45, -7.5, 24.3], [-2.82, -1.45, 24.41], [-2.82, -5.94, 25.08], [-8.45, -4.3, 25.85], [-8.45, -8.78, 26.72], [-10.33, -7.04, 27.34], [-2.82, -2.56, 28.41], [-8.45, -4.31, 29.03], [-8.5, -8.68, 29.87], [-2.87, -1.3, 30.72], [-2.73, -5.88, 31.29], [-8.38, -2.86, 31.6], [-8.33, -7.24, 32.02], [-3.24, -0.19, 33.0], [-3.7, -3.49, 34.75], [-8.49, -5.91, 34.27], [-3.04, -1.66, 48.72], [-5.87, -8.38, 48.76], [-3.41, -7.96, 47.7], [-8.32, -8.8, 47.7], [-6.8, -1.66, 47.73], [-4.53, -2.44, 46.74], [-1.57, -0.88, 46.73], [-6.34, -0.55, 45.35], [-9.15, -7.26, 45.35], [-4.33, -7.6, 45.36], [-3.65, -0.2, 45.36], [-1.61, -0.87, 44.01], [-4.49, -2.45, 44.0], [-6.8, -1.66, 43.09], [-8.31, -8.82, 42.98], [-3.42, -7.94, 42.98], [-5.86, -8.37, 41.98], [-3.05, -1.66, 41.97], [-0.6, -1.22, 40.99], [-5.49, -2.1, 40.98], [-9.63, -8.39, 40.87], [-3.57, -0.21, 39.93], [-4.43, -7.59, 39.95], [-9.16, -7.24, 38.61], [-6.31, -0.53, 38.55], [-1.5, -0.86, 38.64], [-4.59, -2.49, 38.62], [-4.38, -7.63, 37.24], [-3.59, -0.25, 37.27], [-9.56, -8.36, 36.19], [-5.58, -2.13, 36.34], [-0.63, -1.19, 36.33], [-4.92, -6.14, 48.72], [-3.99, -3.9, 48.76], [-1.53, -3.48, 47.7], [-6.45, -4.33, 47.7], [-8.68, -6.14, 47.73], [-6.41, -6.92, 46.74], [-3.45, -5.36, 46.73], [-8.21, -5.02, 45.35], [-7.28, -2.78, 45.35], [-2.45, -3.12, 45.36], [-5.53, -4.68, 45.36], [-3.49, -5.35, 44.01], [-6.37, -6.93, 44.0], [-8.68, -6.14, 43.09], [-6.43, -4.34, 42.98], [-1.54, -3.46, 42.98], [-3.99, -3.9, 41.98], [-4.93, -6.14, 41.97], [-2.48, -5.7, 40.97], [-7.38, -6.58, 40.98], [-7.74, -3.92, 40.89], [-5.42, -4.7, 39.94], [-2.53, -3.11, 39.95], [-7.28, -2.77, 38.64], [-8.19, -5.01, 38.58], [-3.37, -5.32, 38.58], [-6.47, -6.93, 38.62], [-2.5, -3.04, 37.24], [-5.44, -4.66, 37.18], [-7.74, -3.81, 36.31], [-7.42, -6.65, 36.28], [-2.47, -5.76, 36.22]], "relaxed_positions_A": [[-4.7, -1.91, 7.24], [-6.57, -0.22, 7.96], [-6.58, -4.73, 8.71], [-4.7, -3.11, 9.45], [-4.7, -7.51, 10.23], [-6.57, -1.5, 10.25], [-6.57, -5.93, 10.98], [-4.69, -4.29, 11.74], [-4.69, -8.78, 12.62], [-6.57, -7.04, 13.24], [-6.57, -2.56, 14.31], [-4.69, -4.31, 14.93], [-4.69, -8.78, 15.8], [-6.57, -1.46, 16.57], [-6.57, -5.93, 17.24], [-4.69, -3.02, 17.35], [-4.69, -7.49, 18.03], [-6.57, -0.18, 18.8], [-6.57, -4.65, 19.67], [-4.69, -6.39, 20.29], [-4.69, -1.92, 21.36], [-6.57, -0.17, 21.98], [-6.57, -4.65, 22.85], [-4.69, -3.01, 23.62], [-4.69, -7.5, 24.3], [-6.57, -1.45, 24.41], [-6.57, -5.94, 25.08], [-4.69, -4.3, 25.85], [-4.69, -8.78, 26.72], [-6.57, -7.04, 27.34], [-6.57, -2.56, 28.41], [-4.69, -4.31, 29.03], [-4.73, -8.7, 29.98], [-6.62, -1.4, 30.54], [-6.39, -5.89, 31.42], [-4.76, -2.97, 31.43], [-4.51, -7.47, 32.38], [-6.49, -0.75, 34.52], [-6.7, -4.02, 33.3], [-4.93, -6.23, 35.33], [-0.94, -1.91, 7.24], [-2.82, -0.22, 7.96], [-2.82, -4.73, 8.71], [-8.45, -3.11, 9.45], [-8.45, -7.51, 10.23], [-2.82, -1.5, 10.25], [-2.82, -5.93, 10.98], [-8.45, -4.29, 11.74], [-8.45, -8.78, 12.62], [-10.33, -7.04, 13.24], [-2.82, -2.56, 14.31], [-8.45, -4.31, 14.93], [-8.45, -8.78, 15.8], [-2.82, -1.46, 16.57], [-2.82, -5.93, 17.24], [-8.45, -3.02, 17.35], [-8.45, -7.49, 18.03], [-2.82, -0.18, 18.8], [-2.82, -4.65, 19.67], [-8.45, -6.39, 20.29], [-0.94, -1.92, 21.36], [-2.82, -0.17, 21.98], [-2.82, -4.65, 22.85], [-8.45, -3.01, 23.62], [-8.45, -7.5, 24.3], [-2.82, -1.45, 24.41], [-2.82, -5.94, 25.08], [-8.45, -4.3, 25.85], [-8.45, -8.78, 26.72], [-10.33, -7.04, 27.34], [-2.82, -2.56, 28.41], [-8.45, -4.31, 29.03], [-8.47, -8.69, 29.81], [-2.89, -1.32, 30.7], [-2.74, -5.9, 31.28], [-8.46, -2.93, 31.56], [-8.34, -7.29, 32.0], [-3.24, -0.22, 32.98], [-3.67, -3.48, 34.76], [-8.5, -5.95, 34.23], [-3.01, -1.67, 48.71], [-5.84, -8.39, 48.75], [-3.38, -7.97, 47.69], [-8.29, -8.81, 47.69], [-6.78, -1.67, 47.72], [-4.5, -2.45, 46.73], [-1.54, -0.89, 46.72], [-6.31, -0.55, 45.34], [-9.12, -7.26, 45.34], [-4.3, -7.61, 45.35], [-3.62, -0.21, 45.35], [-1.58, -0.88, 44.0], [-4.46, -2.46, 44.0], [-6.77, -1.67, 43.08], [-8.28, -8.83, 42.97], [-3.39, -7.95, 42.97], [-5.84, -8.38, 41.97], [-3.02, -1.67, 41.96], [-0.58, -1.23, 40.97], [-5.44, -2.11, 40.96], [-9.61, -8.39, 40.86], [-3.55, -0.21, 39.89], [-4.4, -7.59, 39.91], [-9.16, -7.26, 38.6], [-6.29, -0.54, 38.56], [-1.44, -0.87, 38.63], [-4.57, -2.5, 38.6], [-4.33, -7.6, 37.25], [-3.52, -0.28, 37.27], [-9.46, -8.38, 36.19], [-5.57, -2.11, 36.35], [-0.58, -1.18, 36.31], [-4.89, -6.15, 48.71], [-3.96, -3.91, 48.75], [-1.5, -3.49, 47.69], [-6.42, -4.34, 47.69], [-8.65, -6.15, 47.72], [-6.38, -6.93, 46.73], [-3.42, -5.37, 46.72], [-8.18, -5.03, 45.34], [-7.25, -2.79, 45.34], [-2.42, -3.13, 45.35], [-5.5, -4.69, 45.35], [-3.46, -5.36, 44.0], [-6.34, -6.94, 44.0], [-8.65, -6.15, 43.08], [-6.4, -4.35, 42.97], [-1.52, -3.47, 42.97], [-3.96, -3.91, 41.97], [-4.9, -6.15, 41.96], [-2.47, -5.71, 40.95], [-7.33, -6.58, 40.96], [-7.71, -3.93, 40.85], [-5.39, -4.71, 39.92], [-2.5, -3.13, 39.92], [-7.25, -2.78, 38.61], [-8.15, -5.04, 38.57], [-3.33, -5.31, 38.56], [-6.45, -6.96, 38.59], [-2.47, -3.06, 37.23], [-5.42, -4.68, 37.18], [-7.73, -3.82, 36.28], [-7.38, -6.58, 36.27], [-2.48, -5.8, 36.21]], "largest_force_eV_per_A": 0.045}, "notes_on_the_results": {"warnings": ["The joined cell has rearranged, moving an atom of Sn in Sn₂S₃ by 1.8 Å, and another search could end elsewhere.", "The crystals have begun to react or mix, and the values include that. These atoms have lost at least half of their shortest bonds to their own crystal, and are bonded to the other: 1 S of Sn₂S₃ (from Sn to Si) and 1 Sn of Sn₂S₃ (from S to Mo)."]}, "run_times": ["structure search with the learned potential PET-MAD and D3 (144 atoms): 1,051 s on 16 vCPUs (AMD EPYC).", "r²SCAN+rVV10 potentials and edges of a bulk crystal in our DFT code (20 atoms): 20 s on 16 vCPUs (AMD EPYC).", "HSE06 band edges of a bulk crystal in our DFT code (20 atoms): 7 s on 60 vCPUs (AMD EPYC).", "r²SCAN+rVV10 relaxation of a slab in our DFT code, 7 runs (64 to 144 atoms): 59 to 738 s each on 16 vCPUs (AMD EPYC, Intel Xeon).", "r²SCAN+rVV10 single point of a slab in our DFT code, 3 runs (144 atoms): 277 to 356 s each on 60 vCPUs (AMD EPYC, Intel Xeon).", "r²SCAN+rVV10 single point of a slab in our DFT code, 4 runs (64 to 80 atoms): 52 to 127 s each on 16 vCPUs (AMD EPYC, Intel Xeon)."]}